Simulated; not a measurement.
{"title": "Zr dissolved in NbB₂", "series": ["Guests in NbB₂, on the Nb site", "Zr in conducting borides, oxides and phosphides, on a metal's site"], "method": "Plane-wave PAW DFT in our DFT code, in a neutral periodic cell of the ideal crystal, of fixed size, at 0 K, with no zero-point energy or spin–orbit coupling. The learned potential PET-OMat-S 1.0 proposed starting structures, and gives none of the values. r²SCAN relaxed them with quicker settings: a 2×2×2 k-mesh, a smearing of 0.2 eV, coarser grids, larger cores for a host's late metals, and plane waves that fade out around 390 eV. r²SCAN's energies are single points at those structures, on a 6×6×5 mesh (interpolated from a coarser one) with that cutoff at 390 eV and a search for lower electronic and magnetic states, and are extrapolated from a smearing of 0.1 eV to none. PBEsol, RPBE and optB86b-vdW gave single points on the coarse mesh, with spin only where r²SCAN has moments and with those structures stretched to each one's own lattice, and take r²SCAN's correction for the mesh.", "definitions": "A solution energy is that of putting one guest atom in the crystal, and is positive where that costs energy. The guest comes from hexagonal close-packed Zr. A removed host atom joins its own pure element (body-centred cubic Nb; α-rhombohedral B), so energies for different sites aren't for one equilibrium. A relaxation volume is by how much the defect would swell the crystal at a fixed shape (which the bulk modulus also assumes), from the cell's pressure. The strain energy is roughly what that swelling would take off the solution energy, and hasn't been taken off.", "known_errors": "These solution energies haven't been checked against measurements. In tests, a final mesh 1.6 times as dense moved 9 solution energies by 0.03 eV on average (0.9% of their size, and 0.06 eV at most). Cells of twice the size moved 15 solution energies by 0.05 eV on average (1.4% of their size, and 0.19 eV at most). VASP in our DFT code's place moved 9 solution energies by 0.01 eV on average (0.3% of their size, and 0.03 eV at most).", "host": {"name": "NbB₂", "structure": "AlB₂ type", "space_group": "P6/mmm (191)", "r²SCAN lattice constants, Å": [3.102, 3.102, 3.324], "r²SCAN bulk modulus, GPa": 297, "supercell": "192 sites, at least 12.41 Å from their images", "formation energy, eV per atom": {"r²SCAN": -0.75, "PBEsol": -0.79, "RPBE": -0.71, "optB86b-vdW": -0.74}, "r²SCAN mean Bader charges, e": {"Nb": 1.42, "B": -0.71}}, "sites": {"on the Nb site": {"solution energy, eV": {"against pure Nb": {"r²SCAN": -0.88, "PBEsol": -0.85, "RPBE": -0.8, "optB86b-vdW": -0.91}}, "agreement": "r²SCAN, PBEsol, RPBE and optB86b-vdW put it from -0.91 to -0.80 eV, a spread of 12% of r²SCAN's value.", "in r²SCAN": {"guest's nearest atoms' distances, Å": {"B": [2.46, 2.46, 2.46, 2.46, 2.46, 2.46, 2.46, 2.46, 2.46, 2.46, 2.46, 2.46], "Nb": [3.11, 3.11, 3.11, 3.11, 3.11, 3.11]}, "guest's Bader charge, e": 1.66, "guest's Bader volume, Å³": 10.9, "guest's moment, μB": 0.0, "relaxation volume, Å³": 2.8, "those distances in the perfect crystal, Å": {"B": [2.44, 2.44, 2.44, 2.44, 2.44, 2.44, 2.44, 2.44, 2.44, 2.44, 2.44, 2.44], "Nb": [3.1, 3.1, 3.1, 3.1, 3.1, 3.1]}, "guest's distance from the site, Å": 0.0, "largest move of a host atom, Å": 0.02, "strain energy of the fixed cell, eV": 0.0, "atoms around the guest (x y z from it, Å)": "B -1.56 0.90 1.68; B 1.56 0.90 1.68; B 1.56 -0.90 1.68; B -1.56 -0.90 1.68; B -1.56 0.90 -1.68; B 0.00 1.80 1.68; B 1.56 -0.90 -1.68; B 1.56 0.90 -1.68; B -1.56 -0.90 -1.68; B 0.00 -1.80 1.68; B 0.00 1.80 -1.68; B 0.00 -1.80 -1.68; Nb 3.11 0.00 0.00; Nb -3.11 0.00 0.00; Nb -1.56 -2.69 0.00; Nb -1.56 2.69 0.00; Nb 1.56 -2.69 0.00; Nb 1.56 2.69 0.00; Nb 0.00 0.00 3.34; Nb 0.00 0.00 -3.34"}}}, "notes_on_the_results": {"doubts": ["In r²SCAN this ideal crystal would gain by forming vacancies at any chemical potentials, so a real one probably differs from it, and nothing is given for an equilibrium."]}, "run_times": ["r²SCAN relaxation of the perfect supercell, in our DFT code (192 atoms): 84 s on 16 vCPUs (AMD EPYC).", "r²SCAN single points at the full cutoff, on the fine mesh with a search for lower electronic states, and on the coarse mesh, in our DFT code (192 atoms): 821 s on 16 vCPUs (AMD EPYC).", "single points in PBEsol, RPBE, optB86b-vdW, in our DFT code (192 atoms): 158 s on 8 vCPUs (AMD EPYC).", "relaxations of a reference crystal or molecule in each functional, in our DFT code, 8 runs (1 to 36 atoms): 5 to 49 s each on 8 vCPUs (AMD EPYC).", "a search for single sites' forms with the learned potential PET-OMat-S 1.0, which only proposes structures (192 atoms): 61 s on 4 vCPUs (Intel Xeon).", "r²SCAN relaxations of one site, in our DFT code (192 atoms): 143 s on 8 vCPUs (AMD EPYC 9755).", "r²SCAN single points at the full cutoff, on the fine mesh with a search for lower electronic states, and on the coarse mesh, in our DFT code (192 atoms): 35 s on one H100.", "single points in PBEsol, RPBE, optB86b-vdW, in our DFT code (192 atoms): 13 s on one H100."]}